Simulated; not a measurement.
{"material": "amorphous Al₅₇Si₂₆Y₁₇ oxide", "family": "silicate, aluminate and oxynitride glasses", "design": {"Al": 57, "Mg": 0, "Sr": 0, "La": 0, "Y": 17, "Sc": 0, "Ta": 0, "Ti": 0, "nitrogen": 0}, "nominal_atomic_percent": {"Al": 21.67, "Si": 9.89, "Y": 6.46, "O": 61.98}, "method": "One small cell of this glass, which a learned potential quenched from the melt. r²SCAN in the DFT code relaxed the atoms without spin, in a cell whose volume the potential had set, and HSE06 was run on the result. A gap lies between a cell's highest filled and lowest empty levels at Γ, so tail and defect states count. The formation energy is from the elements' crystals and O₂ and N₂ molecules, with no correction. The quench is many orders of magnitude faster than any real melt's, and the glass has no hydrogen or pores, so a deposited film may be denser or lighter. This composition may crystallise or unmix when it is really melted.", "check_against_measurements": "None of these values has been checked against measurements.", "atoms_in_the_cell": {"Al": 17, "O": 49, "Si": 8, "Y": 5}, "shows_crystalline_order": false, "formation_energy_ev_per_atom": -3.184, "r2scan_gap_ev": 4.448, "hse06_gap_ev": 5.526, "relaxation": {"converged": true, "steps": 7, "energy_change_ev": -0.103, "largest_force_left_ev_per_angstrom": 0.062}, "structure_from_the_learned_potential": {"cubic_cell_side_angstrom": 10.028, "positions_angstrom": {"Al": [[9.799, 7.263, 0.828], [3.089, 0.0, 5.27], [7.76, 9.632, 1.214], [5.206, 3.149, 3.248], [0.15, 6.84, 8.11], [5.198, 7.695, 5.505], [6.683, 4.061, 6.077], [3.894, 2.974, 5.89], [7.471, 7.412, 3.065], [1.523, 3.986, 8.265], [6.373, 5.031, 0.982], [5.993, 10.027, 3.836], [0.192, 6.177, 3.383], [3.304, 5.671, 4.104], [8.333, 6.465, 5.575], [4.11, 3.066, 0.31], [7.997, 4.317, 3.359]], "O": [[9.772, 0.261, 7.595], [9.007, 3.055, 2.699], [7.774, 4.13, 0.29], [3.421, 7.133, 2.865], [1.448, 0.52, 9.714], [9.849, 1.402, 4.558], [2.763, 9.409, 1.717], [3.987, 6.431, 5.503], [9.421, 7.446, 6.656], [8.25, 0.483, 2.648], [7.48, 2.521, 6.544], [5.02, 1.554, 6.137], [2.652, 1.71, 5.233], [8.845, 0.378, 9.97], [6.769, 0.607, 7.942], [4.616, 9.217, 4.712], [9.289, 6.104, 9.479], [2.714, 9.243, 6.821], [1.591, 5.39, 4.063], [6.298, 8.707, 2.653], [0.768, 1.102, 2.15], [3.103, 4.007, 9.247], [5.144, 3.882, 1.607], [0.94, 7.559, 2.211], [0.241, 3.152, 7.258], [9.781, 5.507, 1.711], [3.916, 3.946, 4.184], [5.404, 1.464, 3.209], [0.29, 8.231, 9.345], [6.774, 7.202, 4.841], [1.49, 5.778, 7.998], [7.662, 5.312, 6.671], [1.861, 9.064, 4.239], [8.344, 7.978, 1.438], [0.256, 3.636, 9.713], [3.107, 1.963, 1.19], [4.263, 0.035, 8.806], [5.509, 6.25, 0.143], [2.587, 3.89, 6.695], [3.37, 7.677, 9.049], [5.108, 8.065, 7.222], [7.185, 5.685, 2.469], [9.113, 5.115, 4.454], [7.152, 0.137, 5.288], [6.609, 3.754, 4.267], [6.231, 9.76, 0.317], [5.467, 2.244, 9.548], [5.093, 4.109, 6.727], [9.08, 7.51, 4.031]], "Si": [[9.442, 1.524, 2.975], [5.673, 0.715, 9.172], [3.793, 8.767, 7.921], [0.108, 9.849, 9.11], [6.549, 1.172, 6.399], [9.291, 4.713, 0.338], [2.024, 0.818, 1.185], [2.249, 8.304, 2.851]], "Y": [[9.65, 9.407, 5.49], [0.978, 3.294, 5.246], [3.832, 5.645, 7.798], [4.702, 8.039, 0.882], [8.724, 2.296, 8.422]]}}, "structure_relaxed_by_dft": {"cubic_cell_side_angstrom": 10.028, "positions_angstrom": {"Al": [[9.805, 7.261, 0.833], [3.093, 0.001, 5.263], [7.749, 9.622, 1.265], [5.209, 3.148, 3.239], [0.135, 6.839, 8.105], [5.183, 7.686, 5.484], [6.687, 4.061, 6.092], [3.906, 2.958, 5.894], [7.474, 7.417, 3.077], [1.53, 3.984, 8.258], [6.384, 5.057, 0.993], [5.982, 0.012, 3.845], [0.188, 6.179, 3.407], [3.303, 5.658, 4.083], [8.315, 6.463, 5.6], [4.118, 3.067, 0.287], [8.001, 4.322, 3.393]], "O": [[9.777, 0.265, 7.606], [8.991, 3.065, 2.697], [7.776, 4.143, 0.278], [3.435, 7.142, 2.84], [1.43, 0.535, 9.712], [9.862, 1.416, 4.561], [2.74, 9.417, 1.717], [3.97, 6.428, 5.477], [9.404, 7.466, 6.66], [8.283, 0.487, 2.676], [7.479, 2.515, 6.582], [5.033, 1.532, 6.123], [2.671, 1.711, 5.212], [8.852, 0.369, 10.0], [6.761, 0.567, 7.945], [4.616, 9.211, 4.702], [9.29, 6.111, 9.493], [2.736, 9.275, 6.826], [1.589, 5.387, 4.071], [6.345, 8.743, 2.655], [0.783, 1.174, 2.151], [3.11, 4.016, 9.24], [5.16, 3.881, 1.583], [0.942, 7.554, 2.222], [0.248, 3.139, 7.257], [9.764, 5.518, 1.726], [3.913, 3.938, 4.163], [5.415, 1.465, 3.179], [0.309, 8.231, 9.343], [6.765, 7.183, 4.835], [1.46, 5.764, 7.957], [7.657, 5.312, 6.707], [1.864, 9.052, 4.243], [8.348, 7.966, 1.443], [0.246, 3.65, 9.7], [3.13, 1.949, 1.164], [4.283, 9.97, 8.874], [5.53, 6.288, 0.171], [2.588, 3.875, 6.682], [3.336, 7.632, 9.007], [5.081, 8.02, 7.206], [7.187, 5.677, 2.488], [9.11, 5.125, 4.483], [7.17, 0.143, 5.301], [6.606, 3.75, 4.281], [6.241, 9.786, 0.349], [5.446, 2.23, 9.493], [5.091, 4.09, 6.722], [9.074, 7.524, 4.047]], "Si": [[9.453, 1.544, 2.981], [5.682, 0.694, 9.177], [3.787, 8.735, 7.912], [0.09, 9.843, 9.126], [6.555, 1.168, 6.423], [9.293, 4.72, 0.354], [2.022, 0.832, 1.178], [2.255, 8.303, 2.85]], "Y": [[9.579, 9.426, 5.484], [1.006, 3.292, 5.236], [3.818, 5.645, 7.722], [4.666, 8.073, 0.795], [8.737, 2.331, 8.436]]}}, "run_times": ["a learned potential's quench at 7 K/ps in LAMMPS, 4 melts to a run, 4 runs (397 to 400 atoms): 4,250 to 4,301 s each on 4 vCPUs (AMD EPYC).", "a learned potential's quench of 6 small cells in LAMMPS (79 atoms): 260 s on 4 vCPUs (AMD EPYC).", "r²SCAN relaxation, 6 runs (79 to 81 atoms): 23 to 72 s each on 16 vCPUs (AMD EPYC, Intel Xeon).", "r²SCAN single point, 6 runs (79 to 81 atoms): 7 to 19 s each on 16 vCPUs (AMD EPYC, Intel Xeon).", "HSE06 single point, 6 runs (79 to 81 atoms): 12 to 44 s each on 16 vCPUs (AMD EPYC, Intel Xeon)."]}